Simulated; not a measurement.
{"formula": "Cm2RuH6", "space_group": "Fm-3m", "property": "magnetic ground state among collinear orders", "method": {"name": "r²SCAN", "program": "dft", "known_error": "On compounds of Ce, Yb and the actinides in our tests, it told rightly whether a magnet has a net moment or is an antiferromagnet in 29 of 41, and gave moments to 30 of 43 that have no magnetic order."}, "notes": ["The moments are spins alone, and a site's is that within a sphere whose radius is about 0.4 of its atom's shortest bond.", "The values with spin–orbit coupling rest on a further run, with no atom moved and the spins started along c. All the others leave it out.", "The polarisation is averaged over about 0.1 eV.", "Nearly all the compounds of Cm from which the hull is built are copies of like elements' compounds, so a missing competing phase is likelier than usual.", "r²SCAN can choose the wrong magnetic order in a metal."], "caution": "Some of these results are doubtful; see the notes after them.", "values": {"magnetic_order": "ferromagnetic", "kind_of_order_is_decided_in_this_method": true, "net_moment_μB_per_formula_unit": 14.97, "magnetisation_T": 1.83, "site_moments_μB": {"Cm": 6.68, "Ru": 0.09}, "spin_polarisation_at_fermi_level_percent": 10, "with_spin_orbit": {"sizes_of_spin_moments_μB": {"Cm": 6.55, "Ru": 0.15}, "net_spin_moment_μB_per_formula_unit": 14.98}, "without_it_on_the_same_k_points": {"sizes_of_spin_moments_μB": {"Cm": 6.7, "Ru": 0.1}, "net_spin_moment_μB_per_formula_unit": 15.05}, "list_of_orders": [{"order": "parallel spins", "energy_meV_per_magnetic_atom": 0}, {"order": "spins opposed in 1/6 of the Cm–Cm pairs at 3.63 Å", "energy_meV_per_magnetic_atom": 13.2}, {"order": "spins opposed in 1/3 of the Cm–Cm pairs at 3.63 Å", "energy_meV_per_magnetic_atom": 47}, {"order": "spins opposed in half of the Cm–Cm pairs at 3.63 Å", "energy_meV_per_magnetic_atom": 53}, {"order": "spins opposed in all of the Cm–Cm pairs at 3.63 Å", "energy_meV_per_magnetic_atom": 132}]}, "structure": {"cell": {"a": 7.255}, "sites": [["Cm", "8c", 0.25, 0.25, 0.25], ["Ru", "4a", 0, 0, 0], ["H", "24e", 0.2397, 0, 0]], "relaxed_in": "r²SCAN", "starting_structure": "a guess, made by putting other elements into another crystal's structure, with its cell estimated from like compounds, by learned potentials and a fit to DFT's volumes"}, "ground_state": {"method": "r²SCAN", "program": "dft", "energy_above_hull_meV_per_atom": 30}, "notes_on_the_results": {"notes": ["By their coarse meshes of k-points, the list's energies can be several meV off.", "This is the lowest state found from seven collinear starts. The list's distances and energies, per Cm, are from rougher runs with fewer k-points, on the structure relaxed from parallel spins. With the two compared states relaxed and with the full k-points, the best other state lies 12.3 meV per Cm higher. The best other state turns over less often than the simplest orders do, as with two layers up and two down, or unevenly, as with one spin in four. Against parallel spins, the lowest of the simplest lies at +39 meV per Cm with the full k-points. The list leaves out further states, from +67 up."]}}